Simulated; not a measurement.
{"material": "P4₂/mnm MgF₂(101) on P6₃/mmc WS₂(0001)", "family": "junctions of semiconductors and insulators", "design": {"substrate": "WS2", "film": "MgF2", "fit": 1}, "method": "One abrupt interface between two stoichiometric slabs in vacuum, at 0 K, with the film strained to the substrate. Indices are on the axes of each space group's standard setting. Each crystal was relaxed beforehand in r²SCAN+rVV10 in VASP. The learned potential PET-MAD ranked its faces and endings, and with D3 chose the arrangement, and but for magnetic metals and some other magnets set the film's thinning and inner displacements and each slab's far face, which DFT holds as they are. r²SCAN+rVV10 in our DFT code (PAW, 480 eV, dipole correction) relaxed up to 6 Å on each side of the interface, and the same atoms of each slab alone, for up to three pairs of endings. The values are those of the pair with the highest work of separation less the cost of its two cuts, which is the potential's less what the bare slabs gain in DFT. Band edges are those of the unstrained bulk crystals in HSE06, plus any spin–orbit shift from r²SCAN in VASP, lined up by the atoms' potentials in each slab's middle, and followed to the interface along any field there.", "check_against_measurements": {"summary": "The valence offsets were compared with published measurements on 103 pairs, whatever face was measured, and the conduction offsets on 40, many of them derived from measured gaps. They were 0.91 and 0.93 eV off (root mean square). Half of the valence offsets were within 0.38 eV, but 19 missed by over 1 eV, and the worst by 3.9 eV. Sorted afterwards, those with a face that is said to be made neutral by a partly filled plane, or with a warning of a field, did no better than predicting no change, and those with a gap of over 6 eV were about 1.2 eV off. The work and the dipole are unchecked. About a fifth of the library was added after this comparison: most of its magnets, ordered alloys and semimetals, every crystal of over 24 atoms, and those with Pr, Nd or a noble gas.", "properties": {"valence offset": {"bar": "missed, with a mean error in a change of 0.92 eV, against a bar of 0.35 and 1.76 for predicting no change", "least_change_taken_as_resolved": "0.95 eV"}, "conduction offset": {"bar": "missed, with a mean error in a change of 0.70 eV, against a bar of 0.35 and 1.42 for predicting no change", "least_change_taken_as_resolved": "0.95 eV"}}}, "warnings": ["Nothing tests how far the two crystals would react in time, or whether this interface could be grown. Other faces, endings or oxygen contents can give very different values."], "caution": "Some of these results are doubtful; see the notes after them.", "substrate": {"formula": "WS2", "space_group": "P6_3/mmc", "lattice_lengths_A": [3.167, 3.167, 12.419], "face": "(0001)", "cells_in_the_ending": 1, "outer_planes_before_relaxing": "S, W at 1.6 Å", "on_the_relaxed_bare_face": "each element's outermost atom lies at a depth of 0.0 Å for S and 1.6 Å for W", "hse06_gap_eV": 1.5, "r2scan_rvv10_gap_without_spin_orbit_coupling_eV": 1.11, "spin_orbit_coupling_included": true, "bare_ionisation_energy_eV": 5.45, "bare_electron_affinity_eV": 3.95}, "film": {"formula": "MgF2", "space_group": "P4_2/mnm", "lattice_lengths_A": [4.586, 4.586, 3.027], "face": "(101)", "cells_in_the_ending": 1, "outer_planes_before_relaxing": "F₂, Mg₂ at 0.8 Å, F₂ at 1.5 Å, F₂ at 2.5 Å", "on_the_relaxed_bare_face": "each element's outermost atom lies at a depth of 0.0 Å for F and 0.7 Å for Mg", "note": "The lattice lengths are the unstrained crystal's, and the bare levels the strained film's.", "hse06_gap_eV": 9.63, "r2scan_rvv10_gap_without_spin_orbit_coupling_eV": 8.14, "spin_orbit_coupling_included": false, "bare_ionisation_energy_eV": 10.53, "bare_electron_affinity_eV": 0.9}, "fit": "2 cells of MgF₂(101) on 6 of WS₂(0001), with [10-1] along [1-100], in 52.1 Å² and 168 atoms; the film is strained by +3.6% and −0.2% in the plane and −1.2% along its normal", "values": {"valence_offset_eV": -4.88, "conduction_offset_eV": 3.25, "work_of_separation_J_per_m2": 0.28, "shortest_distance_across_A": 2.91, "interface_dipole_eV": 0.2, "alignment": "straddling (type I), with the lower conduction edge in WS₂ and the higher valence edge in WS₂"}, "standard_errors": {}, "definitions": {"valence_offset_eV": "The film's valence edge less the substrate's.", "conduction_offset_eV": "The film's conduction edge less the substrate's.", "work_of_separation_J_per_m2": "The energy to part the interface into two relaxed slabs, with the film still strained.", "shortest_distance_across_A": "The shortest distance between an atom of the substrate and one of the film.", "interface_dipole_eV": "How far joining raises the film's levels against the substrate's, from where a common vacuum level puts them."}, "search": ["the learned potential PET-MAD, with D3's dispersion, relaxed 32 placings, and has a work of separation of 0.29 J/m² for this one", "WS₂ ends, before relaxing and in one cell of its face, in S, W at 1.6 Å", "MgF₂ ends, before relaxing and in one cell of its face, in F₂, Mg₂ at 0.8 Å, F₂ at 1.5 Å, F₂ at 2.5 Å"], "other_endings": [], "bonding": "shortest distance across 2.91 Å (F–S, the film's atom first); contacts within 1.17 times their covalent radii and 0.7 Å of both atoms' shortest: none", "structure": {"cell_A": [[0.0, 5.486, 0.0], [-9.502, 0.0, 0.0], [0.0, 0.0, 57.6]], "symbols": "S W S S W S S W S S W S S W S S W S S W S S W S S W S S W S S W S S W S S W S S W S S W S S W S S W S S W S S W S S W S S W S S W S S W S S W S F F Mg Mg F F F F Mg Mg F F F F Mg Mg F F F F Mg Mg F F F F Mg Mg F F F F Mg Mg F F F F Mg Mg F F F F Mg Mg F F F F Mg Mg F F F F Mg Mg F F F F Mg Mg F F F F Mg Mg F F F F Mg Mg F F F F Mg Mg F F F F Mg Mg F F F F Mg Mg F F", "substrate_atoms": 72, "positions_from_the_learned_potential_A": [[-4.75, 0.91, 7.26], [-6.34, 1.83, 8.82], [-4.75, 0.91, 10.38], [-6.33, 1.83, 13.43], [-4.75, 0.91, 14.99], [-6.33, 1.83, 16.56], [-4.75, 0.91, 19.64], [-6.33, 1.83, 21.2], [-4.75, 0.91, 22.77], [-6.34, 0.06, 25.77], [-4.75, 4.63, 27.32], [-6.33, 0.06, 28.87], [-6.33, 3.66, 7.26], [-7.92, 4.57, 8.82], [-6.33, 3.66, 10.38], [-7.92, 4.57, 13.43], [-6.33, 3.66, 14.99], [-7.92, 4.57, 16.56], [-6.33, 3.66, 19.64], [-7.92, 4.57, 21.2], [-6.33, 3.66, 22.77], [-7.92, 2.81, 25.78], [-6.33, 1.89, 27.33], [-7.91, 2.81, 28.91], [-1.58, 0.91, 7.26], [-3.17, 1.83, 8.82], [-1.58, 0.91, 10.38], [-3.17, 1.83, 13.43], [-1.58, 0.91, 14.99], [-3.17, 1.83, 16.56], [-1.58, 0.91, 19.64], [-3.17, 1.83, 21.2], [-1.58, 0.91, 22.77], [-3.16, 0.06, 25.77], [-1.59, 4.64, 27.34], [-3.18, 0.07, 28.89], [-3.17, 3.66, 7.26], [-4.75, 4.57, 8.82], [-3.17, 3.66, 10.38], [-4.75, 4.57, 13.43], [-3.17, 3.66, 14.99], [-4.75, 4.57, 16.56], [-3.17, 3.66, 19.64], [-4.75, 4.57, 21.2], [-3.17, 3.66, 22.77], [-4.75, 2.8, 25.76], [-3.17, 1.89, 27.32], [-4.74, 2.8, 28.88], [-7.92, 0.91, 7.26], [-0.0, 1.83, 8.82], [-7.92, 0.91, 10.38], [-0.0, 1.83, 13.43], [-7.92, 0.91, 14.99], [-0.0, 1.83, 16.56], [-7.92, 0.91, 19.64], [-0.0, 1.83, 21.2], [-7.92, 0.91, 22.77], [-9.5, 0.07, 25.78], [-7.92, 4.64, 27.34], [-9.5, 0.07, 28.9], [-9.5, 3.66, 7.26], [-1.58, 4.57, 8.82], [-9.5, 3.66, 10.38], [-1.58, 4.57, 13.43], [-0.0, 3.66, 14.99], [-1.58, 4.57, 16.56], [-0.0, 3.66, 19.64], [-1.58, 4.57, 21.2], [-0.0, 3.66, 22.77], [-1.58, 2.81, 25.78], [-0.0, 1.9, 27.35], [-1.6, 2.81, 28.88], [-3.94, 2.59, 50.34], [-3.5, 5.33, 50.34], [-2.67, 3.81, 49.58], [-4.77, 1.07, 49.58], [-5.84, 4.91, 48.95], [-6.36, 2.17, 48.96], [-3.99, 0.92, 47.8], [-3.46, 3.66, 47.81], [-2.51, 2.06, 47.13], [-4.93, 4.8, 47.13], [-5.83, 3.19, 46.38], [-6.36, 0.45, 46.38], [-3.97, 4.71, 45.37], [-3.47, 1.97, 45.37], [-2.53, 0.38, 44.62], [-4.91, 3.12, 44.62], [-5.85, 1.54, 43.86], [-6.34, 4.29, 43.87], [-3.97, 3.04, 42.87], [-3.47, 0.3, 42.87], [-2.53, 4.2, 42.12], [-4.91, 1.46, 42.12], [-5.85, 5.36, 41.37], [-6.34, 2.62, 41.37], [-3.97, 1.38, 40.38], [-3.47, 4.12, 40.38], [-2.53, 2.54, 39.63], [-4.91, 5.28, 39.63], [-5.85, 3.7, 38.87], [-6.34, 0.96, 38.88], [-3.97, 5.2, 37.88], [-3.47, 2.46, 37.88], [-2.53, 0.88, 37.13], [-4.91, 3.62, 37.13], [-5.82, 2.0, 36.39], [-6.38, 4.74, 36.4], [-4.01, 3.55, 35.35], [-3.44, 0.81, 35.36], [-2.55, 4.67, 34.63], [-4.9, 1.93, 34.63], [-5.8, 0.29, 33.97], [-6.39, 3.04, 33.95], [-3.99, 1.82, 32.81], [-3.44, 4.56, 32.8], [-2.41, 2.9, 32.2], [-5.01, 0.16, 32.19], [-5.85, 4.12, 31.46], [-6.31, 1.38, 31.48], [-8.69, 2.59, 50.34], [-8.25, 5.33, 50.34], [-7.42, 3.81, 49.58], [-0.02, 1.07, 49.58], [-1.09, 4.91, 48.95], [-1.6, 2.17, 48.96], [-8.74, 0.92, 47.8], [-8.21, 3.66, 47.81], [-7.26, 2.06, 47.13], [-0.18, 4.8, 47.13], [-1.08, 3.19, 46.38], [-1.61, 0.45, 46.38], [-8.72, 4.71, 45.37], [-8.23, 1.97, 45.37], [-7.28, 0.38, 44.62], [-0.16, 3.12, 44.62], [-1.1, 1.54, 43.86], [-1.59, 4.29, 43.87], [-8.72, 3.04, 42.87], [-8.23, 0.3, 42.87], [-7.28, 4.2, 42.12], [-0.16, 1.46, 42.12], [-1.1, 5.36, 41.37], [-1.59, 2.62, 41.37], [-8.72, 1.38, 40.38], [-8.23, 4.12, 40.38], [-7.28, 2.54, 39.63], [-0.16, 5.28, 39.63], [-1.1, 3.7, 38.87], [-1.59, 0.96, 38.88], [-8.72, 5.2, 37.88], [-8.23, 2.46, 37.88], [-7.28, 0.88, 37.13], [-0.16, 3.62, 37.13], [-1.06, 1.99, 36.4], [-1.63, 4.74, 36.4], [-8.76, 3.55, 35.35], [-8.18, 0.81, 35.35], [-7.3, 4.67, 34.63], [-0.14, 1.92, 34.63], [-1.05, 0.3, 33.95], [-1.63, 3.04, 33.97], [-8.75, 1.83, 32.78], [-8.19, 4.58, 32.79], [-7.18, 2.92, 32.16], [-0.27, 0.17, 32.15], [-1.1, 4.09, 31.48], [-1.61, 1.34, 31.46]], "relaxed_positions_A": [[-4.75, 0.91, 7.26], [-6.34, 1.83, 8.82], [-4.75, 0.91, 10.38], [-6.33, 1.83, 13.43], [-4.75, 0.91, 14.99], [-6.33, 1.83, 16.56], [-4.75, 0.91, 19.64], [-6.33, 1.83, 21.2], [-4.75, 0.91, 22.77], [-6.34, 0.06, 25.81], [-4.75, 4.62, 27.36], [-6.33, 0.06, 28.92], [-6.33, 3.66, 7.26], [-7.92, 4.57, 8.82], [-6.33, 3.66, 10.38], [-7.92, 4.57, 13.43], [-6.33, 3.66, 14.99], [-7.92, 4.57, 16.56], [-6.33, 3.66, 19.64], [-7.92, 4.57, 21.2], [-6.33, 3.66, 22.77], [-7.92, 2.8, 25.82], [-6.33, 1.88, 27.37], [-7.92, 2.8, 28.95], [-1.58, 0.91, 7.26], [-3.17, 1.83, 8.82], [-1.58, 0.91, 10.38], [-3.17, 1.83, 13.43], [-1.58, 0.91, 14.99], [-3.17, 1.83, 16.56], [-1.58, 0.91, 19.64], [-3.17, 1.83, 21.2], [-1.58, 0.91, 22.77], [-3.17, 0.05, 25.81], [-1.59, 4.63, 27.38], [-3.18, 0.06, 28.94], [-3.17, 3.66, 7.26], [-4.75, 4.57, 8.82], [-3.17, 3.66, 10.38], [-4.75, 4.57, 13.43], [-3.17, 3.66, 14.99], [-4.75, 4.57, 16.56], [-3.17, 3.66, 19.64], [-4.75, 4.57, 21.2], [-3.17, 3.66, 22.77], [-4.76, 2.79, 25.8], [-3.17, 1.88, 27.36], [-4.74, 2.8, 28.93], [-7.92, 0.91, 7.26], [-0.0, 1.83, 8.82], [-7.92, 0.91, 10.38], [0.0, 1.83, 13.43], [-7.92, 0.91, 14.99], [0.0, 1.83, 16.56], [-7.92, 0.91, 19.64], [0.0, 1.83, 21.2], [-7.92, 0.91, 22.77], [-9.5, 0.06, 25.82], [-7.92, 4.63, 27.38], [-9.5, 0.06, 28.95], [-9.5, 3.66, 7.26], [-1.58, 4.57, 8.82], [-9.5, 3.66, 10.38], [-1.58, 4.57, 13.43], [0.0, 3.66, 14.99], [-1.58, 4.57, 16.56], [0.0, 3.66, 19.64], [-1.58, 4.57, 21.2], [0.0, 3.66, 22.77], [-1.58, 2.8, 25.81], [-0.0, 1.89, 27.38], [-1.6, 2.8, 28.92], [-3.94, 2.59, 50.36], [-3.5, 5.33, 50.37], [-2.67, 3.81, 49.61], [-4.77, 1.07, 49.6], [-5.84, 4.91, 48.98], [-6.35, 2.17, 48.98], [-3.98, 0.92, 47.83], [-3.46, 3.66, 47.83], [-2.51, 2.06, 47.15], [-4.93, 4.8, 47.15], [-5.83, 3.2, 46.4], [-6.36, 0.46, 46.4], [-3.96, 4.71, 45.39], [-3.47, 1.97, 45.39], [-2.53, 0.39, 44.64], [-4.91, 3.13, 44.64], [-5.85, 1.55, 43.89], [-6.34, 4.29, 43.89], [-3.96, 3.04, 42.9], [-3.47, 0.31, 42.9], [-2.53, 4.21, 42.15], [-4.91, 1.46, 42.14], [-5.85, 5.37, 41.39], [-6.34, 2.63, 41.39], [-3.96, 1.38, 40.4], [-3.47, 4.13, 40.4], [-2.53, 2.54, 39.65], [-4.91, 5.29, 39.65], [-5.85, 3.7, 38.9], [-6.34, 0.96, 38.9], [-3.96, 5.2, 37.91], [-3.47, 2.46, 37.91], [-2.53, 0.88, 37.15], [-4.91, 3.62, 37.15], [-5.81, 2.0, 36.42], [-6.38, 4.74, 36.42], [-4.0, 3.55, 35.38], [-3.44, 0.81, 35.38], [-2.55, 4.67, 34.64], [-4.89, 1.93, 34.64], [-5.8, 0.3, 33.98], [-6.39, 3.04, 33.97], [-3.99, 1.82, 32.83], [-3.44, 4.56, 32.82], [-2.41, 2.89, 32.21], [-5.01, 0.16, 32.21], [-5.85, 4.12, 31.48], [-6.31, 1.38, 31.5], [-8.69, 2.59, 50.36], [-8.25, 5.33, 50.37], [-7.42, 3.81, 49.61], [-0.02, 1.07, 49.6], [-1.08, 4.91, 48.98], [-1.6, 2.17, 48.98], [-8.74, 0.92, 47.83], [-8.21, 3.66, 47.83], [-7.26, 2.06, 47.15], [-0.18, 4.8, 47.15], [-1.08, 3.2, 46.4], [-1.61, 0.46, 46.4], [-8.71, 4.71, 45.39], [-8.22, 1.97, 45.39], [-7.28, 0.39, 44.64], [-0.16, 3.13, 44.64], [-1.1, 1.55, 43.89], [-1.59, 4.29, 43.89], [-8.71, 3.04, 42.9], [-8.22, 0.31, 42.9], [-7.28, 4.21, 42.15], [-0.16, 1.46, 42.14], [-1.1, 5.37, 41.39], [-1.59, 2.63, 41.39], [-8.71, 1.38, 40.4], [-8.22, 4.13, 40.4], [-7.28, 2.54, 39.65], [-0.16, 5.29, 39.65], [-1.1, 3.7, 38.9], [-1.59, 0.96, 38.9], [-8.71, 5.2, 37.91], [-8.22, 2.46, 37.91], [-7.28, 0.88, 37.15], [-0.16, 3.62, 37.15], [-1.05, 2.0, 36.42], [-1.63, 4.74, 36.42], [-8.75, 3.55, 35.38], [-8.18, 0.81, 35.38], [-7.3, 4.67, 34.64], [-0.13, 1.93, 34.64], [-1.05, 0.3, 33.97], [-1.63, 3.04, 33.99], [-8.75, 1.82, 32.81], [-8.19, 4.57, 32.81], [-7.18, 2.92, 32.18], [-0.27, 0.16, 32.18], [-1.1, 4.09, 31.51], [-1.61, 1.34, 31.48]], "largest_force_eV_per_A": 0.021}, "notes_on_the_results": {"warnings": ["The joined cell has rearranged, moving an atom of S in WS₂ by 1.8 Å, and another search could end elsewhere.", "Alone, the slab of WS₂ has rearranged, moving an atom of S by 1.8 Å, much as in the joined cell. Its bare levels are that slab's, and the work is measured against it."]}, "run_times": ["structure search with the learned potential PET-MAD and D3 (168 atoms): 262 s on 16 vCPUs (AMD EPYC).", "r²SCAN+rVV10 potentials and edges of a bulk crystal in our DFT code, 2 runs (6 atoms): 3 to 7 s each on 16 vCPUs (AMD EPYC).", "HSE06 band edges of a bulk crystal in our DFT code, 2 runs (6 atoms): 5 to 10 s each on 16 vCPUs (AMD EPYC, Intel Xeon).", "r²SCAN+rVV10 relaxation of a slab in our DFT code, 3 runs (72 to 168 atoms): 52 to 206 s each on 16 vCPUs (AMD EPYC).", "r²SCAN+rVV10 single point of a slab in our DFT code, 3 runs (72 to 168 atoms): 23 to 147 s each on 16 vCPUs (AMD EPYC)."]}